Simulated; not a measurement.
{"film": "amorphous InGaZnO₄ of low density (5.24 g/cm³)", "defect": "an oxygen vacancy", "series": "Oxygen vacancies in amorphous InGaZnO₄ of low density (5.24 g/cm³), from site to site", "method": "Plane-wave PAW DFT in our DFT code, at the one k-point (¼, ¼, ¼) and at the film's own fixed lattice. r²SCAN found the structures, with the middle of a smooth cutoff at 330 eV in the searches and then at 540 eV. HSE06, DD-PBE0 and HISS are single points at those structures, at 510 eV. DD-PBE0 has 1/ε∞ = 0.307 of exact exchange, by the film's calculated ε∞, and HISS is a double range-separated hybrid. An even number of electrons was relaxed without spin, and then tested for a lower magnetic state in r²SCAN, but in the hybrids only at saddles with a narrow gap. \"HSE06, relaxed\" is no single point, but has each structure converged again in HSE06. At each charge DFT relaxed starting structures about the site, and for a full shell that stayed there a learned potential proposed more. The lowest form at the site was taken, which needn't be the lowest in the cell. Where hops were searched, it then settled, step by step, into any lower minimum that it reaches with its electrons kept, either over less than 0.2 eV or, if that minimum is no hop away, by a way no higher than its lowest hop. Values are for the settled form unless they say otherwise. A vacancy lies at that O site of the perfect film which is left over when all O are matched to those by the least movement, so it can move while trapped electrons stay on some of the same metals. An ionised one often settles at another site, and its main level then includes that move. Annealing, which wasn't done, would let an ionised one find lower sites and the glass close up further about it, and so raise its levels. A hop moves an O or H by over 1.5 Å to another site, or changes what an H is bonded to. It keeps any trapped electrons at every minimum and saddle on its way, and in r²SCAN has a barrier back of at least 0.15 eV. Its barrier is r²SCAN's highest saddle over the start, with no zero-point energy or correction for images. Where it has several, those within 0.1 eV of that one were tested too, and some lower ones, as where its prefactor is large. Its rate adds the waiting time over any of them that lengthens the wait by a quarter or more in some method. An untested one may still be the slowest. A rate is along that one way, and counts no time in any minimum but the start. A hop's end may fall further. A single hop may be undone, so these aren't the activation energies of diffusion. Climbing-image nudged elastic bands (NEBs) ran towards the likeliest neighbouring minima. A saddle was sought at each hump, and any that converged was relaxed down both sides, until saddles, or NEBs with no hump, joined the two ends, or a few rounds had run. The lowest hops found are given, with each sort of end in turn. Rates are from harmonic transition-state theory with quantum modes and no thermal expansion, times Skodje and Truhlar's tunnelling factor for a parabolic barrier. A prefactor is one saddle's rate divided by exp(−barrier/kT), so it includes the zero-point energy, which the barrier leaves out. Every method's rate has r²SCAN's prefactor, in which any other mode within 15 cm⁻¹ of zero counts as 15. The modes are the whole cell's, at the lower cutoff. Structures and charges are r²SCAN's. In, Ga and Zn count as bonded to O within 2.65, 2.35 and 2.5 Å, and to H within 2.45, 2.2 and 2.25. A bond to O is broken or made if it passes that by 0.15 Å on both sides. Coordinates are in Å from the O, the vacant site, the H or the middle of two H.", "film's_making": "The film is modelled by 8 cubic, periodic and stoichiometric cells of 168 atoms, with no surface and no hydrogen of their own. A learned potential cooled each from a melt, at 10 K/ps from 1,900 to 700 K, in a swollen box that it then released, which left it less dense, with wider voids. r²SCAN relaxed the cells to zero pressure, though a cube keeps a shear stress of about 1 GPa, and aged them: it put a vacancy (neutral, and +2) or a proton at each O, or a hydride beside each metal atom, relaxed, undid that and relaxed again, and kept any form that was over 0.04 eV lower with no O–O or metal–metal bond. A wider search can still find lower ones. A sputtered or ALD film isn't made so, and its structure may differ.", "known_errors": "At 34 sites r²SCAN's search was repeated with twice the effort and another seed. Of their 50 lowest barriers, 37 stayed within 0.05 eV. The rest moved by a median of 24%, and three several-fold, mostly as the defect began in another form. At the full cutoff and with opposite finite differences, 12 hops' r²SCAN prefactors moved by 0.08 of a decade (root mean square; 20%), but the harmonic approximation itself wasn't tested. Converged again in cells eight times as large, in r²SCAN at the lower cutoff, 61 barriers moved by 0.10 eV (root mean square; 12% of their mean), and most where the defect rearranges the film widely. Nine more had saddles whose filled level lay over r²SCAN's conduction edge or within 0.3 eV of it, and at least four of those ionised. Even with their electrons kept at the defect, the nine fell by 25% on average (17% in HSE06 at those structures), and two by over 75%. At the same structures, 31 r²SCAN barriers differed in VASP by 0.05 eV (root mean square; 6%). Against the RPA at the same structures, 36 barriers of defects with H were on average 12% lower in r²SCAN, and 7 to 8% in HSE06 and DD-PBE0, while HISS's scattered by 12%. For 24 of bare vacancies, the root mean square difference was 5% in HSE06 and DD-PBE0, 10% in r²SCAN and 14% in HISS. ", "lab_check": "We found no measured barrier or rate that is known to be this defect's, so these values are unchecked. Models of films' anneals and transistors' drift that were built on like calculations have missed their tests against measurements.", "cell": {"atoms": "In24 Ga24 Zn24 O96", "side_Å": 13.43, "film's_density_g/cm³": 5.24}, "site": "cell 7, site 102 (In2GaZn), an O that was chosen at random, apart from its cell's others", "charges": [{"charge": "+2", "start": {"vacant_O_site_in_the_perfect_film,_which_isn't_the_chosen_one": {"its_metals_(and_how_many_O_each_has)": "Ga at 1.82 Å (4 O), Zn at 1.88 Å (4 O), In at 2.16 Å (5 O)", "Bader_charge_e": -1.28, "electron's_potential_energy_over_the_mean_at_O_eV": 0.16}}, "search": "16 relaxations at neighbouring places, 54 NEBs and 60 saddles", "hops": [{"hop": "the vacancy moves", "saddles_on_the_way": 4, "at_the_highest": "a rearrangement on the way", "film's_change": {"furthest_move": "O by 2.13 Å", "move_over_0.5_Å": "6 O, 2 Zn, 1 Ga and 1 In", "bonds_broken": "3 In–O, 1 Ga–O and 2 Zn–O", "bonds_made": "3 In–O and 1 Zn–O"}, "saddle": {"its_unstable_mode_moves_most": "O", "moving_O's_metals": "Ga at 1.82 Å (4 O), Zn at 1.95 Å (4 O), In at 2.48 Å (5 O)", "atoms_within_3.5_Å_of_the_moving_O_xyz": "O 0.00 0.00 0.00; Ga 0.45 1.40 1.08; Zn 0.88 -1.55 -0.79; O -1.08 -1.71 -1.41; In -1.20 0.37 -2.14; In -2.12 -1.59 0.45; O -1.11 2.34 1.13; O 1.90 2.33 0.32; O 2.40 -0.62 -1.94; O 0.99 1.11 2.83; O -0.63 2.41 -2.08; In 2.79 1.48 -1.42", "imaginary_wavenumber_cm⁻¹": 79}, "end": {"metals_about_the_emptied_site": "In2GaZn"}, "end_over_the_start_eV": {"r²SCAN": 0.64, "HSE06": 0.72, "DD-PBE0": 0.81, "HISS": 0.89, "HSE06, relaxed": 0.71}, "barrier_eV": {"r²SCAN": 0.88, "HSE06": 1.08, "DD-PBE0": 1.18, "HISS": 1.33, "HSE06, relaxed": 1.08}, "barrier's_range_across_methods": {"eV": 0.44, "percent_of_their_mean": 40}, "zero-point_change_eV": -0.06, "rates": {"100 °C": {"prefactor_THz": 18.0, "log10_of_the_rate_per_second": {"r²SCAN": 1.4, "HSE06": -1.3, "DD-PBE0": -2.6, "HISS": -4.6, "HSE06, relaxed": -1.3}, "range_in_decades": 6.0}, "250 °C": {"prefactor_THz": 14.0, "log10_of_the_rate_per_second": {"r²SCAN": 4.7, "HSE06": 2.8, "DD-PBE0": 1.8, "HISS": 0.4, "HSE06, relaxed": 2.7}, "range_in_decades": 4.3}, "400 °C": {"prefactor_THz": 13.0, "log10_of_the_rate_per_second": {"r²SCAN": 6.5, "HSE06": 5.1, "DD-PBE0": 4.3, "HISS": 3.2, "HSE06, relaxed": 5.0}, "range_in_decades": 3.3}}}, {"hop": "the vacancy moves", "saddles_on_the_way": 1, "film's_change": {"furthest_move": "O by 1.75 Å", "move_over_0.5_Å": "3 O, 3 Ga and 2 Zn", "bonds_broken": "1 In–O, 3 Ga–O and 2 Zn–O", "bonds_made": "1 In–O, 3 Ga–O and 2 Zn–O"}, "saddle": {"its_unstable_mode_moves_most": "O", "moving_O's_metals": "Ga at 1.80 Å (4 O), Zn at 1.86 Å (4 O)", "atoms_within_3.5_Å_of_the_moving_O_xyz": "O 0.00 0.00 0.00; Ga 0.94 -0.55 1.43; Zn -0.69 1.72 -0.09; Ga 2.20 1.35 -0.52; O 2.34 0.68 1.25; O 0.83 2.29 -1.41; O -0.03 0.23 2.94; O 1.43 -2.31 1.60; O 0.15 3.21 1.07", "imaginary_wavenumber_cm⁻¹": 135}, "end": {"metals_about_the_emptied_site": "GaZn2"}, "end_over_the_start_eV": {"r²SCAN": -0.38, "HSE06": -0.38, "DD-PBE0": -0.37, "HISS": -0.37, "HSE06, relaxed": -0.37}, "barrier_eV": {"r²SCAN": 1.01, "HSE06": 1.03, "DD-PBE0": 1.08, "HISS": 1.15, "HSE06, relaxed": 1.03}, "barrier's_range_across_methods": {"eV": 0.14, "percent_of_their_mean": 13}, "zero-point_change_eV": -0.02, "rates": {"100 °C": {"prefactor_THz": 24.0, "log10_of_the_rate_per_second": {"r²SCAN": -0.3, "HSE06": -0.6, "DD-PBE0": -1.2, "HISS": -2.2, "HSE06, relaxed": -0.6}, "range_in_decades": 1.9}, "250 °C": {"prefactor_THz": 22.0, "log10_of_the_rate_per_second": {"r²SCAN": 3.6, "HSE06": 3.4, "DD-PBE0": 2.9, "HISS": 2.3, "HSE06, relaxed": 3.4}, "range_in_decades": 1.4}, "400 °C": {"prefactor_THz": 22.0, "log10_of_the_rate_per_second": {"r²SCAN": 5.8, "HSE06": 5.6, "DD-PBE0": 5.2, "HISS": 4.7, "HSE06, relaxed": 5.6}, "range_in_decades": 1.1}}}, {"hop": "the vacancy moves", "saddles_on_the_way": 2, "film's_change": {"furthest_move": "O by 2.07 Å", "move_over_0.5_Å": "3 O, 2 Zn, 3 Ga and 1 In", "bonds_broken": "4 In–O, 2 Ga–O and 2 Zn–O", "bonds_made": "3 In–O, 2 Ga–O and 2 Zn–O"}, "saddle": {"its_unstable_mode_moves_most": "O", "moving_O's_metals": "Zn at 1.83 Å (3 O), In at 1.98 Å (4 O)", "atoms_within_3.5_Å_of_the_moving_O_xyz": "O 0.00 0.00 0.00; Zn 1.70 0.61 -0.29; In -1.77 0.46 0.76; O -1.34 -0.87 2.39; O 1.26 2.56 -0.45; Ga 0.39 -1.41 2.54; O -3.00 -0.62 -0.56; O 3.26 -0.47 -0.16; In -0.35 2.73 -1.91; Zn -2.51 -0.04 -2.28; O 2.17 -0.95 2.45", "imaginary_wavenumber_cm⁻¹": 147}, "end": {"metals_about_the_emptied_site": "In2Zn"}, "end_over_the_start_eV": {"r²SCAN": 0.17, "HSE06": 0.25, "DD-PBE0": 0.31, "HISS": 0.41, "HSE06, relaxed": 0.25}, "barrier_eV": {"r²SCAN": 1.12, "HSE06": 1.26, "DD-PBE0": 1.32, "HISS": 1.4, "HSE06, relaxed": 1.25}, "barrier's_range_across_methods": {"eV": 0.28, "percent_of_their_mean": 22}, "zero-point_change_eV": -0.03, "rates": {"100 °C": {"prefactor_THz": 190.0, "log10_of_the_rate_per_second": {"r²SCAN": -0.8, "HSE06": -2.7, "DD-PBE0": -3.5, "HISS": -4.6, "HSE06, relaxed": -2.6}, "range_in_decades": 3.8}, "250 °C": {"prefactor_THz": 180.0, "log10_of_the_rate_per_second": {"r²SCAN": 3.5, "HSE06": 2.2, "DD-PBE0": 1.6, "HISS": 0.8, "HSE06, relaxed": 2.2}, "range_in_decades": 2.7}, "400 °C": {"prefactor_THz": 180.0, "log10_of_the_rate_per_second": {"r²SCAN": 5.9, "HSE06": 4.8, "DD-PBE0": 4.4, "HISS": 3.8, "HSE06, relaxed": 4.9}, "range_in_decades": 2.1}}}]}, {"charge": "0", "start": {"vacant_O_site_in_the_perfect_film": {"its_metals_(and_how_many_O_each_has)": "Ga at 1.89 Å (4 O), Zn at 1.96 Å (4 O), In at 2.21 Å (4 O), In at 2.31 Å (6 O)", "Bader_charge_e": -1.3, "electron's_potential_energy_over_the_mean_at_O_eV": -0.75}, "trapped_electrons": {"of_the_highest_filled_level": "Zn with 2 O has 21% (and gains 0.48 e), Ga with 3 O has 21% (and gains 0.68 e)", "closest_of_those_metals": "Zn–Ga at 2.51 Å, against 3.42 in the perfect film"}}, "search": "11 relaxations at neighbouring places, 22 NEBs and 24 saddles", "ionising": "It can give electrons to the conduction band. In r²SCAN the lowest such way found has its top 0.77 eV over the start. That is only an upper bound, and has no rate, since the band lies well over its true edge at this k-point.", "hops": [{"hop": "the vacancy moves", "saddles_on_the_way": 2, "at_the_highest": "a rearrangement on the way", "film's_change": {"furthest_move": "O by 2.95 Å", "move_over_0.5_Å": "1 O, 2 Zn and 1 In", "bonds_broken": "2 In–O and 1 Zn–O", "bonds_made": "1 In–O, 1 Ga–O and 4 Zn–O"}, "saddle": {"its_unstable_mode_moves_most": "Zn", "moving_O's_metals": "In at 1.97 Å (4 O), In at 2.08 Å (5 O), Zn at 2.30 Å (3 O)", "atoms_within_3.5_Å_of_the_moving_O_xyz": "O 0.00 0.00 0.00; In -0.31 1.28 -1.47; In -0.92 -1.07 1.53; Zn 2.07 -0.50 0.85; O 0.98 -2.03 1.26; Zn -2.05 -1.44 -1.45; O -2.26 -2.12 0.27; O -2.37 0.53 -1.96; O 0.82 0.52 -3.07; Ga 1.84 1.78 1.99; O -2.09 0.19 2.65; O 0.54 3.17 -1.27; O 0.26 2.81 2.06", "imaginary_wavenumber_cm⁻¹": 92}, "end": {"trapped_electrons": {"of_the_highest_filled_level": "In with 3 O has 27% (and gains 0.75 e), In with 4 O has 12% (and gains 0.33 e)", "closest_of_those_metals": "In–In at 3.03 Å, against 3.77 in the perfect film"}, "metals_about_the_emptied_site": "In2Zn"}, "end_over_the_start_eV": {"r²SCAN": -1.47, "HSE06": -1.51, "DD-PBE0": -1.48, "HISS": -1.41}, "barrier_eV": {"r²SCAN": 0.36, "HSE06": 0.4, "DD-PBE0": 0.44, "HISS": 0.5, "HSE06, relaxed": 0.41}, "barrier's_range_across_methods": {"eV": 0.14, "percent_of_their_mean": 33}, "zero-point_change_eV": -0.04, "other_saddles_that_slow_it": [{"over_r²SCAN's_highest_eV": {"r²SCAN": -0.05, "HSE06": 0.08, "DD-PBE0": 0.21, "HISS": 0.38}, "imaginary_wavenumber_cm⁻¹": 110, "zero-point_change_eV": -0.09, "prefactor_THz": {"100 °C": 380.0, "250 °C": 260.0, "400 °C": 220.0}}], "rates": {"100 °C": {"prefactor_THz": 23.0, "log10_of_the_rate_per_second": {"HSE06": 7.7, "DD-PBE0": 5.7, "HISS": 2.7, "HSE06, relaxed": 7.5}, "range_in_decades": 5.0}, "250 °C": {"prefactor_THz": 20.0, "log10_of_the_rate_per_second": {"HSE06": 9.3, "DD-PBE0": 8.1, "HISS": 5.9, "HSE06, relaxed": 9.2}, "range_in_decades": 3.4}, "400 °C": {"prefactor_THz": 19.0, "log10_of_the_rate_per_second": {"HSE06": 10.2, "DD-PBE0": 9.3, "HISS": 7.7, "HSE06, relaxed": 10.1}, "range_in_decades": 2.4}}, "notes": ["At the end, relaxing in HSE06 led to another structure, with a move of 0.7 Å, so that has no value.", "Its rates count the other saddle given too, while the barrier and the prefactor beside them are those of r²SCAN's highest alone. A height over it is from single points at both saddles, as the search left them, with spin tested only at a narrow gap. Relaxed HSE06 takes HSE06's.", "It has no rate in r²SCAN, where at another of its saddles the highest filled level lies over the conduction edge or within 0.3 eV of it."]}]}], "note_on_the_runs": "A run of rough relaxations has up to four, with the time of all and the steps of the longest.", "run_times": ["rough r²SCAN relaxations of a search, in our DFT code, 6 runs (167 atoms): 231 to 461 s each on 8 vCPUs (AMD EPYC).", "rough r²SCAN bands, with their saddles and descents, in our DFT code, 76 runs (167 atoms): 104 to 2,480 s each on 8 vCPUs (AMD EPYC, AMD EPYC 9755, Intel Xeon).", "rough r²SCAN relaxations of a search, in our DFT code, 2 runs (167 atoms): 807 to 957 s each on 4 vCPUs (AMD EPYC).", "r²SCAN saddle search and single point, in our DFT code, 5 runs (167 atoms): 319 to 502 s each on 8 vCPUs (AMD EPYC, Intel Xeon).", "single points in HSE06, DD-PBE0, HISS, with the search for lower states, in our DFT code, 5 runs (167 atoms): 39 to 65 s each on one H100.", "HSE06 saddle search and single point, in our DFT code, 3 runs (167 atoms): 30 to 33 s each on one H100.", "r²SCAN relaxation and single point, in our DFT code, 4 runs (167 atoms): 229 to 801 s each on 8 vCPUs (AMD EPYC, Intel Xeon).", "single points in HSE06, DD-PBE0, HISS, with the search for lower states, in our DFT code, 3 runs (167 atoms): 39 to 49 s each on one H200.", "HSE06 relaxation and single point, in our DFT code, 2 runs (167 atoms): 25 to 31 s each on one H200.", "the whole cell's rough r²SCAN force constants, by finite differences, in our DFT code, 5 runs (167 atoms): 166 to 189 s each on one H100.", "HSE06 relaxation and single point, in our DFT code, 2 runs (167 atoms): 22 to 24 s each on one H100.", "HSE06 saddle search and single point, in our DFT code (167 atoms): 33 s on one H200.", "the whole cell's rough r²SCAN force constants, by finite differences, in our DFT code, 2 runs (167 atoms): 173 to 174 s each on one H200.", "single points in r²SCAN, HSE06, DD-PBE0, HISS, with the search for lower states, in our DFT code, 3 runs (167 atoms): 48 to 124 s each on one H100."]}